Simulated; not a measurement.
{"material": "amorphous Si₅₃Al₃₂Sc₁₅ oxynitride with 20% N", "family": "silicate, aluminate and oxynitride glasses", "design": {"Al": 32, "Mg": 0, "Sr": 0, "La": 0, "Y": 0, "Sc": 15, "Ta": 0, "Ti": 0, "nitrogen": 20}, "nominal_atomic_percent": {"Si": 20.35, "Al": 12.29, "Sc": 5.76, "O": 49.28, "N": 12.32}, "method": "One small cell of this glass, which a learned potential quenched from the melt. r²SCAN in the DFT code relaxed the atoms without spin, in a cell whose volume the potential had set, and HSE06 was run on the result. A gap lies between a cell's highest filled and lowest empty levels at Γ, so tail and defect states count. The formation energy is from the elements' crystals and O₂ and N₂ molecules, with no correction. The quench is many orders of magnitude faster than any real melt's, and the glass has no hydrogen or pores, so a deposited film may be denser or lighter. This composition may crystallise, unmix or lose nitrogen when it is really melted.", "check_against_measurements": "None of these values has been checked against measurements.", "atoms_in_the_cell": {"Al": 10, "N": 10, "O": 40, "Sc": 4, "Si": 17}, "shows_crystalline_order": false, "formation_energy_ev_per_atom": -2.666, "r2scan_gap_ev": 3.937, "hse06_gap_ev": 4.983, "relaxation": {"converged": true, "steps": 5, "energy_change_ev": -0.097, "largest_force_left_ev_per_angstrom": 0.058}, "structure_from_the_learned_potential": {"cubic_cell_side_angstrom": 10.072, "positions_angstrom": {"Al": [[7.934, 9.965, 3.635], [1.328, 0.215, 7.973], [5.983, 0.477, 8.311], [5.435, 7.07, 7.055], [7.474, 6.872, 4.5], [0.53, 1.737, 3.412], [4.726, 6.465, 3.82], [8.587, 0.589, 8.532], [3.813, 4.513, 2.128], [5.347, 2.089, 2.838]], "N": [[7.696, 6.248, 2.736], [2.084, 9.674, 3.063], [2.799, 3.848, 6.42], [6.547, 3.617, 2.6], [4.271, 7.97, 3.001], [0.161, 4.346, 6.818], [8.03, 3.476, 5.085], [5.076, 5.832, 1.9], [9.187, 2.635, 2.558], [3.889, 6.282, 7.618]], "O": [[5.796, 8.192, 0.634], [1.548, 5.51, 9.213], [4.654, 2.525, 4.477], [10.025, 5.882, 1.302], [2.734, 9.434, 7.252], [5.153, 4.156, 6.39], [4.304, 2.964, 1.439], [4.84, 1.187, 6.999], [2.938, 1.487, 9.766], [0.813, 7.048, 7.436], [4.476, 0.566, 2.515], [4.12, 9.675, 5.002], [5.798, 6.72, 5.206], [1.15, 2.566, 4.797], [1.181, 1.827, 7.361], [7.0, 1.432, 3.92], [5.292, 8.889, 7.33], [1.463, 9.312, 9.444], [8.515, 6.142, 5.755], [9.711, 9.73, 7.564], [2.245, 4.806, 1.627], [8.406, 7.757, 0.573], [0.84, 8.298, 5.106], [7.568, 4.242, 7.538], [5.515, 1.534, 9.627], [0.304, 3.581, 0.214], [1.07, 1.518, 1.678], [6.757, 6.657, 8.087], [9.707, 0.225, 3.842], [7.289, 9.647, 9.265], [7.084, 5.003, 0.184], [7.898, 8.576, 4.749], [3.301, 7.712, 0.448], [3.816, 4.903, 4.0], [7.476, 9.736, 1.981], [4.143, 3.782, 8.957], [9.102, 5.792, 8.795], [9.167, 1.393, 9.934], [7.373, 1.26, 7.439], [9.92, 7.996, 2.697]], "Sc": [[2.334, 0.053, 0.933], [2.524, 7.545, 8.625], [9.498, 8.102, 6.358], [6.466, 2.473, 6.113]], "Si": [[3.902, 4.606, 7.559], [9.003, 6.961, 1.861], [0.406, 5.581, 7.992], [7.534, 5.422, 8.733], [4.218, 2.426, 9.903], [3.986, 3.776, 5.217], [3.728, 9.507, 3.437], [7.83, 2.955, 3.487], [0.702, 8.972, 3.673], [1.27, 3.067, 6.352], [8.612, 4.532, 6.222], [4.142, 9.848, 6.577], [1.034, 4.939, 0.627], [9.827, 2.286, 1.009], [4.579, 7.462, 1.406], [6.691, 5.12, 1.799], [7.243, 8.886, 0.651]]}}, "structure_relaxed_by_dft": {"cubic_cell_side_angstrom": 10.072, "positions_angstrom": {"Al": [[7.932, 9.964, 3.628], [1.346, 0.233, 7.992], [5.997, 0.481, 8.312], [5.424, 7.064, 7.064], [7.48, 6.887, 4.498], [0.521, 1.751, 3.403], [4.729, 6.451, 3.803], [8.61, 0.592, 8.534], [3.825, 4.498, 2.095], [5.346, 2.076, 2.837]], "N": [[7.702, 6.25, 2.732], [2.088, 9.655, 3.069], [2.799, 3.83, 6.421], [6.528, 3.621, 2.6], [4.296, 7.978, 3.004], [0.145, 4.337, 6.828], [8.012, 3.482, 5.09], [5.067, 5.841, 1.88], [9.178, 2.65, 2.556], [3.891, 6.275, 7.648]], "O": [[5.804, 8.188, 0.633], [1.54, 5.5, 9.21], [4.632, 2.505, 4.472], [10.043, 5.897, 1.311], [2.745, 9.426, 7.283], [5.14, 4.166, 6.373], [4.289, 2.934, 1.43], [4.834, 1.176, 7.032], [2.965, 1.414, 9.723], [0.83, 7.032, 7.423], [4.486, 0.55, 2.53], [4.123, 9.666, 5.02], [5.802, 6.703, 5.198], [1.143, 2.575, 4.792], [1.184, 1.841, 7.374], [6.997, 1.449, 3.909], [5.292, 8.876, 7.33], [1.421, 9.291, 9.45], [8.519, 6.152, 5.764], [9.726, 9.739, 7.546], [2.254, 4.799, 1.603], [8.429, 7.769, 0.567], [0.826, 8.328, 5.121], [7.564, 4.247, 7.538], [5.551, 1.541, 9.635], [0.285, 3.587, 0.203], [1.081, 1.534, 1.681], [6.741, 6.652, 8.098], [9.701, 0.24, 3.829], [7.3, 9.642, 9.262], [7.095, 5.014, 0.19], [7.9, 8.586, 4.772], [3.299, 7.793, 0.451], [3.825, 4.88, 3.974], [7.473, 9.727, 1.981], [4.127, 3.746, 8.938], [9.096, 5.818, 8.774], [9.186, 1.376, 9.941], [7.385, 1.264, 7.439], [9.893, 8.009, 2.728]], "Sc": [[2.308, 0.027, 0.914], [2.506, 7.566, 8.644], [9.499, 8.103, 6.36], [6.48, 2.488, 6.138]], "Si": [[3.901, 4.596, 7.558], [9.011, 6.974, 1.86], [0.405, 5.58, 7.987], [7.533, 5.426, 8.742], [4.217, 2.391, 9.888], [3.977, 3.767, 5.21], [3.724, 9.508, 3.454], [7.826, 2.959, 3.482], [0.694, 8.993, 3.682], [1.264, 3.068, 6.343], [8.608, 4.543, 6.221], [4.147, 9.842, 6.592], [1.028, 4.938, 0.626], [9.832, 2.288, 1.011], [4.576, 7.481, 1.398], [6.683, 5.135, 1.803], [7.254, 8.877, 0.647]]}}, "run_times": ["a learned potential's quench at 7 K/ps in LAMMPS, 4 melts to a run, 4 runs (401 atoms): 3,861 to 4,899 s each on 4 vCPUs (AMD EPYC).", "a learned potential's quench of 6 small cells in LAMMPS (81 atoms): 202 s on 4 vCPUs (AMD EPYC).", "r²SCAN relaxation, 6 runs (78 to 81 atoms): 16 to 91 s each on 16 vCPUs (AMD EPYC, Intel Xeon).", "r²SCAN single point, 6 runs (78 to 81 atoms): 5 to 20 s each on 16 vCPUs (AMD EPYC, Intel Xeon).", "HSE06 single point, 6 runs (78 to 81 atoms): 11 to 37 s each on 16 vCPUs (AMD EPYC, Intel Xeon)."]}